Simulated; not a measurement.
{"property": "how strain changes a point defect's energies", "host": "monoclinic ZrO2", "formula": "ZrO2", "defect": "Ba on a site of Zr", "symbol": "Ba_Zr", "method": "Plane-wave PAW DFT, in a supercell of 144 sites with one k-point away from Γ, Gaussian smearing of 0.01 eV and no symmetry, at 0 K and without vibrations, dispersion or spin–orbit coupling. Each charge starts from its own lowest site, structure and spin, which a search of many sites, rebonded shapes and random moves had found in r²SCAN and HSE06, without strain and with an older build. HSE06 relaxed the atoms to 0.005 eV/Å without strain, and to 0.01 at each strain of the series. DD-r²SCAN and r²SCAN each moved the atoms again, without strain. Each method has its own lattice and elastic constants, and its cutoff's middle is 510 eV in HSE06, 570 eV in DD-r²SCAN and 570 eV in r²SCAN. DD-r²SCAN is a dielectric-dependent global hybrid on r²SCAN, whose 20.6% of exact exchange is the inverse of r²SCAN's optical permittivity. Each relaxed cell was searched for lower electronic states. A strained one starts from the unstrained structure and magnetic order, so another form may come lower under strain. Dipoles come from the stress less the perfect supercell's, averaged over the defect's own symmetry. Charged formation energies have Kumagai and Oba's correction, with r²SCAN's static permittivity and its slope in the strain. Their dipoles take the band edge's own slope, in place of the program's estimated offset.", "known_error": "Against measurements, and as a share of their mean size, HSE06 missed the volumes of 12 dopants in Si, Ge, GaAs and diamond by 20% on average, the pressure shifts of 16 levels in Si, Ge, GaAs and InP by 19%, and the traceless dipoles of 6 defects in Si and diamond by 26%, with every clear sign right. Most of those levels' shifts are largely the band's own. No other host was checked, and so no oxide or nitride.", "definitions": "Strain and stress are positive in tension. The conventional cell's a lies along x and its b in the plane of x and y, and tensors are listed as xx, yy, zz, yz, xz and xy. The elastic dipole is minus the formation energy's slope in the strain, with the atoms' chemical potentials fixed. The relaxation volume is that energy's slope in the pressure, where 1 Å³ is 6.24 meV/GPa. It's the crystal's change of volume at a fixed number of sites. An atom's listed neighbours are only its nearest, and may leave out bonds that are over about a tenth longer. A charged defect's values depend on where its electrons go, and have the Fermi level tied to the valence band's top unless they name the conduction band. Where a strain splits either edge, dipoles and slopes take its mean, while the series takes the highest valence state and the lowest conduction one. Under biaxial strain the crystal is a film on the named plane with a free face, and under uniaxial stress a bar along the named direction with free sides, both by linear elasticity. The values hold only for the printed form and its copies under the host's symmetry. Any form on an unlike site or along an unlike bond wasn't strained, though it can lie close in energy and have slopes of the other sign.", "notes": ["By the search it can also take the charge 0, +1 and +2, at which it wasn't strained.", "At a biaxial strain of -2% in HSE06, the charge -2 may have changed its form, as an atom moved 0.68 Å.", "At a biaxial strain of -1% in HSE06, the charge -2 may have changed its form, as an atom moved 0.57 Å."], "host_crystal": {"space_group": "P2_1/c", "a_b_c_Å": {"HSE06": [5.15, 5.197, 5.323], "DD-r²SCAN": [5.135, 5.199, 5.305], "r²SCAN": [5.153, 5.225, 5.33]}, "β_in_HSE06_degrees": 99.6, "volume_per_atom_Å3": {"HSE06": 11.71, "DD-r²SCAN": 11.65, "r²SCAN": 11.8}, "bulk_modulus_GPa": {"HSE06": 203, "DD-r²SCAN": 185, "r²SCAN": 176}, "elastic_constants_in_HSE06_GPa": {"C11": 344, "C12": 177, "C13": 107, "C15": 45, "C22": 393, "C23": 170, "C25": -6, "C33": 293, "C35": 1, "C44": 87, "C46": -10, "C55": 92, "C66": 130}, "band_gap_eV": {"HSE06": 5.3, "DD-r²SCAN": 6.02, "r²SCAN": 4.15}, "gap_under_pressure_meV_per_GPa": {"HSE06": -3.6, "DD-r²SCAN": 1.9, "r²SCAN": 0.8}, "dipole_to_add_per_unit_charge_for_the_conduction_band_in_HSE06_eV": [0.1, 3.7, -3.5, 0.0, -2.1, 0.0]}, "states": [{"charge": -2, "net_spin_μB": 0, "structure_in_HSE06": {"point_group_within_0.1_Å": "1", "in_words": "One Ba has 7 O at 2.34 to 2.58 Å, and lies 0.19 Å from a site of Zr, which in the perfect crystal has 7 neighbours at a mean 2.15 Å. The host's other largest moves are O by 0.45 Å, O by 0.41 Å, O by 0.35 Å and O by 0.31 Å.", "nearest_atoms_Å": ["Ba 0.00 0.00 0.00", "O -2.07 0.98 -0.49", "O -1.12 -1.99 0.68", "O 0.96 1.55 1.57", "O 1.41 1.59 -1.39", "O -0.76 -0.84 -2.27", "O 1.33 -1.32 1.74", "O 1.81 -1.38 -1.21"]}, "Bader_charges_and_volumes_in_HSE06": "Ba +1.54 e and 19.4 Å³; the perfect host's O -1.36 e and 12.7 Å³; the perfect host's Zr +2.73 e and 9.8 Å³", "elastic_dipole_eV": {"HSE06": [33.5, 28.5, 16.9, -0.5, 4.9, 3.6], "DD-r²SCAN": [33.2, 27.8, 15.4, -0.4, 5.8, 3.7], "r²SCAN": [31.7, 26.4, 14.7, -0.4, 5.7, 3.4]}, "relaxation_volume_Å3": {"HSE06": 19.1, "DD-r²SCAN": 18.6, "r²SCAN": 18.8}, "relaxation_volume_with_the_Fermi_level_at_the_conduction_band_Å3": {"HSE06": 20.2, "DD-r²SCAN": 18.0, "r²SCAN": 18.5}, "slopes_of_the_formation_energy": {"meV_per_%_of_biaxial_strain": {"(0 0 1)": {"HSE06": -440, "DD-r²SCAN": -434, "r²SCAN": -412}}, "meV_per_%_of_strain_under_uniaxial_stress": {"[1 0 0]": {"HSE06": -174, "DD-r²SCAN": -173, "r²SCAN": -166}}}}], "agreement_of_the_methods": "Each of the defect's volumes and slopes has 3 methods. Of the 4 that aren't close to zero, they agree on every sign, and their range is a median 6% of the largest size.", "series_in_HSE06": {"hydrostatic_pressure": {"volume_change_%": [-1.5, 0.0, 1.5], "pressure_GPa": [2.91, 0.0, -3.05], "band_gap_eV": [5.294, 5.296, 5.311], "charge_-2": {"change_in_formation_energy_meV": [348, 0, -381], "mean_distance_from_Ba_to_its_7_nearest_O_Å": [2.471, 2.478, 2.491]}}, "biaxial_strain_on_(0 0 1)": {"strain_%": [-2.0, -1.0, 0.0, 1.0, 2.0], "stress_GPa": [-8.19, -4.09, 0.0, 3.97, 7.74], "volume_change_per_unit_strain": 1.05, "band_gap_eV": [5.553, 5.396, 5.296, 5.226, 5.17], "rise_of_the_valence_top_beyond_its_mean_slope_meV": [-42, -12, 0, -10, -36], "charge_-2": {"change_in_formation_energy_meV": [783, 419, 0, -425, -818], "mean_distance_from_Ba_to_its_7_nearest_O_Å": [2.47, 2.479, 2.478, 2.489, 2.501]}}, "uniaxial_stress_along_[1 0 0]": {"strain_%": [-1.0, 0.0, 1.0], "stress_GPa": [-2.3, 0.0, 2.43], "volume_change_per_unit_strain": 0.47, "band_gap_eV": [5.296, 5.296, 5.285], "charge_-2": {"change_in_formation_energy_meV": [169, 0, -184], "mean_distance_from_Ba_to_its_7_nearest_O_Å": [2.477, 2.478, 2.481]}}}, "run_times": ["HSE06 relaxation and search for lower states of the perfect supercell, in the DFT code (144 atoms): 37 s on one H200.", "HSE06 relaxation and search for lower states, in the DFT code (144 atoms): 34 s on one H100.", "HSE06 relaxations and searches for lower states under strain of the perfect supercell, in the DFT code, 2 runs (144 atoms): 54 to 107 s each on one H100.", "HSE06 relaxations and searches for lower states under strain of the perfect supercell, in the DFT code (144 atoms): 51 s on one H200.", "HSE06 relaxations and searches for lower states under strain, in the DFT code (144 atoms): 210 s on one H100.", "DD-r²SCAN relaxation and search for lower states of the perfect supercell, in the DFT code (144 atoms): 49 s on one H200.", "DD-r²SCAN relaxation and search for lower states, in the DFT code (144 atoms): 75 s on one H100.", "r²SCAN relaxation and search for lower states of the perfect supercell, in the DFT code (144 atoms): 147 s on 8 vCPUs (AMD EPYC).", "r²SCAN relaxation and search for lower states, in the DFT code (144 atoms): 257 s on 8 vCPUs (Intel Xeon)."]}